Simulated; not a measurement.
{"film": "amorphous In–Zn oxide (In:Zn = 5:1)", "defect": "one added Cl", "series": "Added Cl atoms in amorphous In–Zn oxide (In:Zn = 5:1), from site to site", "method": "Plane-wave PAW DFT in our DFT code, at the one k-point (¼, ¼, ¼) and at the film's own fixed lattice. r²SCAN found the structures, with the middle of a smooth cutoff at 330 eV in the searches and then at 540 eV. HSE06, DD-PBE0 and HISS are single points at those structures, at 510 eV. DD-PBE0 has 1/ε∞ = 0.244 of exact exchange, by the film's calculated ε∞, and HISS is a double range-separated hybrid. An even number of electrons was relaxed without spin, and then tested for a lower magnetic state in r²SCAN, but not in the hybrids. \"HSE06, relaxed\" is no single point, but has each structure converged again in HSE06. At each charge DFT relaxed starting structures about the site. Where a first round of those gave a form of the wanted sort, with an even number of electrons, a learned potential proposed more. The lowest form of that sort was taken, which needn't be the lowest in the cell. Where hops were searched, it then settled, step by step, into any lower minimum that it reaches with its charge kept, either over less than 0.2 eV or, if that minimum is no hop away, by a way no higher than its lowest hop. The film wasn't annealed about it. Only the ion Cl⁻ was searched, between the film's atoms or in the place of an O that it pushes out. The first starts lay within about 3.5 Å of the chosen O, and were followed wherever they relaxed to. A hop moves the defect by over 1.5 Å, or changes which anions are bonded to each other. It keeps its charge all the way, and in r²SCAN has a barrier back of at least 0.15 eV. Ways on which the charge leaves for a band weren't aimed at, and don't count. A move of under 2.5 Å counts only if the ion both loses a metal and gains one. Changing places with an O was hardly searched. A hop may only cross the void that it's in, and leaving that can take several times as much, so the lowest doesn't show how mobile it is. A hop's barrier is r²SCAN's highest saddle over the start, with no zero-point energy or correction for images. Where it has several, those within 0.1 eV of that one were tested too, and some lower ones, as where its prefactor is large. Its rate adds the waiting time over any of them that lengthens the wait by a quarter or more in some method. An untested one may still be the slowest. A rate is along that one way, and counts no time in any minimum but the start. A hop's end may fall further. A single hop may be undone, so these aren't the activation energies of diffusion. Climbing-image nudged elastic bands (NEBs) ran towards the likeliest neighbouring minima. A saddle was sought at each hump, and any that converged was relaxed down both sides, until saddles, or NEBs with no hump, joined the two ends, or a few rounds had run. The lowest hops found are given, with each sort of end in turn. Rates are from harmonic transition-state theory with quantum modes and no thermal expansion, times Skodje and Truhlar's tunnelling factor for a parabolic barrier. A prefactor is one saddle's rate divided by exp(−barrier/kT), so it includes the zero-point energy, which the barrier leaves out. Every method's rate has r²SCAN's prefactor, in which any other mode within 15 cm⁻¹ of zero counts as 15. The modes are the whole cell's, at the lower cutoff. Structures and charges are r²SCAN's. A way that was still unjoined after a few rounds of NEBs was dropped, unless those put it under every joined hop, in which case more were run. In, Ga and Zn count as bonded to O, F or N within 2.65, 2.35 and 2.5 Å, and to Cl within 0.35 more. Two anions are bonded within 2.1 Å, or 2.3 with Cl. A metal's count of O leaves out an added O₂. Its bond to O is broken or made if it passes that length by 0.15 Å on both sides.", "film's_making": "The film is modelled by 7 cubic, periodic and stoichiometric cells of 174 atoms, with no surface and no hydrogen of their own. A learned potential cooled each from a melt, at 30 K/ps from 1,900 to 700 K, at no pressure. Most compositions were cooled more slowly, but those like this one then tend to crystallise. 1 more of this film's cells was dropped for beginning to crystallise. r²SCAN relaxed the cells to zero pressure, though a cube keeps a shear stress of about 1 GPa, and aged them: it put a vacancy (neutral, and +2) or a proton at each O, or a hydride beside each metal atom, relaxed, undid that and relaxed again, and kept any form that was over 0.04 eV lower with no O–O or metal–metal bond. A wider search can still find lower ones. A sputtered or ALD film isn't made so, and its structure may differ.", "known_errors": "At 14 sites of seven such defects in two compositions, r²SCAN's search was repeated with about twice the starts and paths. Two, of F and Cl in an O's place, found lower starts and hadn't ended. Of the others' 14 lowest barriers, eight stayed within 0.05 eV, and six fell, by 3 to 23%, so a lower hop is often missed. Converged again in cells four times as large, in r²SCAN at the lower cutoff, 13 barriers moved by 0.06 eV (root mean square; 4% of their mean), and one of them by about 20%. Another, which moves 26 atoms, didn't converge there. At the same structures, 94 r²SCAN barriers, none of them O₂'s, differed in VASP by 0.05 eV (root mean square; 4% of their mean), and the oxide ion's by 9%. Against the RPA at the same structures, 131 barriers of F, Cl, N₂ and the oxide ion differed by 8% in r²SCAN, 4% in HSE06, 5% in DD-PBE0 and 14% in HISS (root mean squares, over their mean of 1.3 eV). These defects' prefactors weren't tested, and nor was the harmonic approximation.", "lab_check": "We know of no measured barrier or rate that is surely this defect's, so these values are unchecked.", "cell": {"atoms": "In60 Zn12 O102", "side_Å": 13.26, "film's_density_g/cm³": 6.63}, "site": "cell 7, site 101, an O that was chosen at random, apart from its cell's others", "charges": [{"charge": "−1", "start": {"it_is": "a chloride ion", "its_anions": [{"atom": "Cl", "its_metals_(and_how_many_O_each_has)": "In at 2.44 Å (5 O), In at 2.57 Å (4 O)", "Bader_charge_e": -0.65}]}, "search": "21 relaxations at neighbouring places, 32 NEBs and 16 saddles, some of which may be the same", "hops": [{"hop": "Cl moves to another place", "its_move_Å": 5.38, "its_metals": {"kept": "none", "lost": "In2", "gained": "In2Zn2"}, "saddles_on_the_way": 1, "film's_change": {"furthest_move": "Cl by 5.38 Å", "move_over_0.5_Å": "1 Cl, 2 In and 7 O", "bonds_broken": "5 In–O", "bonds_made": "5 In–O and 1 Zn–O"}, "saddle": {"its_unstable_mode_moves_most": "Cl", "its_anions": [{"atom": "Cl", "its_metals_(and_how_many_O_each_has)": "In at 2.53 Å (4 O), In at 2.56 Å (4 O), In at 2.83 Å (6 O)", "Bader_charge_e": -0.68}], "atoms_within_3.5_Å_of_the_moving_Cl_xyz": "Cl 0.00 0.00 0.00; In -2.43 -0.65 -0.29; In 2.33 -0.52 0.92; O -1.34 -2.39 -0.04; O -0.71 2.65 -0.51; O 2.56 1.06 -0.42; In 1.05 2.21 -1.42; In -1.39 2.34 1.43; O -0.22 1.32 2.88; O 2.31 -2.20 -0.13; O -2.93 0.91 1.07; In 0.54 -3.18 -0.69; O 0.35 1.05 -3.13", "imaginary_wavenumber_cm⁻¹": 61}, "end": {"it_is": "a chloride ion", "its_anions": [{"atom": "Cl", "its_metals_(and_how_many_O_each_has)": "In at 2.38 Å (4 O), Zn at 2.61 Å (4 O), In at 2.65 Å (6 O), Zn at 2.84 Å (4 O)", "Bader_charge_e": -0.65}]}, "end_over_the_start_eV": {"r²SCAN": 0.92, "HSE06": 1.05, "DD-PBE0": 1.05, "HISS": 1.3, "HSE06, relaxed": 1.03}, "barrier_eV": {"r²SCAN": 1.93, "HSE06": 1.99, "DD-PBE0": 1.99, "HISS": 2.22, "HSE06, relaxed": 1.96}, "barrier's_range_across_methods": {"eV": 0.29, "percent_of_their_mean": 15}, "zero-point_change_eV": -0.05, "rates": {"100 °C": {"prefactor_THz": 920.0, "log10_of_the_rate_per_second": {"r²SCAN": -11.1, "HSE06": -11.9, "DD-PBE0": -11.9, "HISS": -15.0, "HSE06, relaxed": -11.5}, "range_in_decades": 4.0}, "250 °C": {"prefactor_THz": 830.0, "log10_of_the_rate_per_second": {"r²SCAN": -3.6, "HSE06": -4.3, "DD-PBE0": -4.3, "HISS": -6.5, "HSE06, relaxed": -4.0}, "range_in_decades": 2.8}, "400 °C": {"prefactor_THz": 800.0, "log10_of_the_rate_per_second": {"r²SCAN": 0.5, "HSE06": 0.0, "DD-PBE0": 0.0, "HISS": -1.7, "HSE06, relaxed": 0.2}, "range_in_decades": 2.2}}}, {"hop": "Cl moves to another place", "its_move_Å": 6.4, "its_metals": {"kept": "none", "lost": "In2", "gained": "In3"}, "saddles_on_the_way": 1, "film's_change": {"furthest_move": "Cl by 6.40 Å", "move_over_0.5_Å": "1 Cl, 7 O and 1 In", "bonds_broken": "6 In–O", "bonds_made": "4 In–O and 1 Zn–O"}, "saddle": {"its_unstable_mode_moves_most": "Cl", "its_anions": [{"atom": "Cl", "its_metals_(and_how_many_O_each_has)": "In at 2.45 Å (4 O), In at 2.53 Å (4 O), In at 2.55 Å (6 O)", "Bader_charge_e": -0.62}], "atoms_within_3.5_Å_of_the_moving_Cl_xyz": "Cl 0.00 0.00 0.00; In -2.08 1.09 0.69; O 2.31 -0.45 -0.91; In -1.17 -1.30 -1.83; In 1.66 -1.46 1.28; O -1.99 0.73 -1.58; O 0.56 -0.12 2.83; O 0.24 -2.90 0.82; O -0.85 2.58 1.39; O -2.48 -0.40 2.01; In 0.91 1.95 2.52; In 1.83 0.34 -2.76; O 1.94 2.61 0.74; O 0.10 -0.70 -3.32", "imaginary_wavenumber_cm⁻¹": 35}, "end": {"it_is": "a chloride ion", "its_anions": [{"atom": "Cl", "its_metals_(and_how_many_O_each_has)": "In at 2.40 Å (4 O), In at 2.57 Å (4 O), In at 2.76 Å (6 O)", "Bader_charge_e": -0.63}]}, "end_over_the_start_eV": {"r²SCAN": 1.32, "HSE06": 1.44, "DD-PBE0": 1.43, "HISS": 1.66, "HSE06, relaxed": 1.42}, "barrier_eV": {"r²SCAN": 2.03, "HSE06": 2.04, "DD-PBE0": 2.05, "HISS": 2.16, "HSE06, relaxed": 2.01}, "barrier's_range_across_methods": {"eV": 0.15, "percent_of_their_mean": 7}, "zero-point_change_eV": -0.01, "rates": {"100 °C": {"prefactor_THz": 8.5, "log10_of_the_rate_per_second": {"r²SCAN": -14.5, "HSE06": -14.7, "DD-PBE0": -14.7, "HISS": -16.2, "HSE06, relaxed": -14.3}, "range_in_decades": 2.0}, "250 °C": {"prefactor_THz": 8.4, "log10_of_the_rate_per_second": {"r²SCAN": -6.6, "HSE06": -6.8, "DD-PBE0": -6.8, "HISS": -7.9, "HSE06, relaxed": -6.5}, "range_in_decades": 1.4}, "400 °C": {"prefactor_THz": 8.4, "log10_of_the_rate_per_second": {"r²SCAN": -2.3, "HSE06": -2.4, "DD-PBE0": -2.4, "HISS": -3.2, "HSE06, relaxed": -2.1}, "range_in_decades": 1.1}}}], "barriers_of_the_other_hops_that_were_found,_in_r²SCAN_at_the_lower_cutoff_eV": [2.3, 2.54, 2.69]}], "note_on_the_runs": "A run of rough relaxations has up to four, with the time of all and the steps of the longest.", "run_times": ["rough r²SCAN relaxations of a search, in our DFT code, 6 runs (175 atoms): 646 to 2,106 s each on 4 vCPUs (AMD EPYC, Intel Xeon).", "rough r²SCAN bands, with their saddles and descents, in our DFT code, 32 runs (175 atoms): 270 to 8,759 s each on 4 vCPUs (AMD EPYC, Intel Xeon).", "r²SCAN saddle search and single point, in our DFT code, 2 runs (175 atoms): 237 to 353 s each on 8 vCPUs (AMD EPYC, Intel Xeon).", "single points in HSE06, DD-PBE0, HISS, with the search for lower states, in our DFT code, 4 runs (175 atoms): 44 to 78 s each on one H100.", "HSE06 saddle search and single point, in our DFT code, 2 runs (175 atoms): 37 to 46 s each on one H100.", "r²SCAN relaxation and single point, in our DFT code, 2 runs (175 atoms): 196 to 418 s each on 8 vCPUs (AMD EPYC, Intel Xeon).", "HSE06 relaxation and single point, in our DFT code, 2 runs (175 atoms): 35 to 36 s each on one H100.", "the whole cell's rough r²SCAN force constants, by finite differences, in our DFT code, 3 runs (175 atoms): 212 to 216 s each on one H100."]}